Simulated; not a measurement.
{"material": "P2₁/c SrNb₂O₆(101) on Pnma GeS(100)", "family": "junctions of semiconductors and insulators", "design": {"substrate": "GeS", "film": "SrNb2O6", "fit": 1}, "method": "One abrupt interface between two stoichiometric slabs in vacuum, at 0 K, with the film strained to the substrate. Indices are on the axes of each space group's standard setting. Each crystal was relaxed beforehand in r²SCAN+rVV10 in VASP. The learned potential PET-MAD ranked its faces and endings, and with D3 chose the arrangement, and but for magnetic metals and some other magnets set the film's thinning and inner displacements and each slab's far face, which DFT holds as they are. r²SCAN+rVV10 in our DFT code (PAW, 480 eV, dipole correction) relaxed up to 6 Å on each side of the interface, and the same atoms of each slab alone, for up to three pairs of endings. The values are those of the pair with the highest work of separation less the cost of its two cuts, which is the potential's less what the bare slabs gain in DFT. Band edges are those of the unstrained bulk crystals in HSE06, plus any spin–orbit shift from r²SCAN in VASP, lined up by the atoms' potentials in each slab's middle, and followed to the interface along any field there.", "check_against_measurements": {"summary": "The valence offsets were compared with published measurements on 103 pairs, whatever face was measured, and the conduction offsets on 40, many of them derived from measured gaps. They were 0.91 and 0.93 eV off (root mean square). Half of the valence offsets were within 0.38 eV, but 19 missed by over 1 eV, and the worst by 3.9 eV. Sorted afterwards, those with a face that is said to be made neutral by a partly filled plane, or with a warning of a field, did no better than predicting no change, and those with a gap of over 6 eV were about 1.2 eV off. The work and the dipole are unchecked. About a fifth of the library was added after this comparison: most of its magnets, ordered alloys and semimetals, every crystal of over 24 atoms, and those with Pr, Nd or a noble gas.", "properties": {"valence offset": {"bar": "missed, with a mean error in a change of 0.92 eV, against a bar of 0.35 and 1.76 for predicting no change", "least_change_taken_as_resolved": "0.95 eV"}, "conduction offset": {"bar": "missed, with a mean error in a change of 0.70 eV, against a bar of 0.35 and 1.42 for predicting no change", "least_change_taken_as_resolved": "0.95 eV"}}}, "warnings": ["Only those faces of SrNb₂O₆ that have small cells were tried, so it may have one of lower energy.", "Nothing tests how far the two crystals would react in time, or whether this interface could be grown. Other faces, endings or oxygen contents can give very different values."], "caution": "Some of these results are doubtful; see the notes after them.", "substrate": {"formula": "GeS", "space_group": "Pnma", "lattice_lengths_A": [10.519, 3.602, 4.409], "face": "(100)", "cells_in_the_ending": 1, "outer_planes_before_relaxing": "GeS, GeS at 2.5 Å", "on_the_relaxed_bare_face": "each element's outermost atom lies at a depth of 0.0 Å for Ge and 0.3 Å for S", "hse06_gap_eV": 1.69, "r2scan_rvv10_gap_without_spin_orbit_coupling_eV": 1.3, "spin_orbit_coupling_included": true, "bare_ionisation_energy_eV": 5.16, "bare_electron_affinity_eV": 3.47}, "film": {"formula": "SrNb2O6", "space_group": "P2_1/c", "lattice_lengths_A": [7.688, 5.586, 11.003], "face": "(101)", "cells_in_the_ending": 1, "outer_planes_before_relaxing": "O, O₂ at 0.6 Å, Nb₂O₂ at 1.0 Å, SrO at 1.5 Å (the cut goes through a plane of O₂, and leaves it partly filled, with O)", "on_the_relaxed_bare_face": "each element's outermost atom lies at a depth of 0.0 Å for O, 1.5 Å for Nb and 1.6 Å for Sr", "note": "The lattice lengths are the unstrained crystal's, and the bare levels the strained film's.", "hse06_gap_eV": 4.51, "r2scan_rvv10_gap_without_spin_orbit_coupling_eV": 3.51, "spin_orbit_coupling_included": true, "bare_ionisation_energy_eV": 8.77, "bare_electron_affinity_eV": 4.26}, "fit": "1 cell of SrNb₂O₆(101) on 5 of GeS(100), with [010] along [011], in 79.4 Å² and 208 atoms; the film is strained by +3.6% and +1.9% in the plane and −1.9% along its normal", "values": {"valence_offset_eV": -3.0, "conduction_offset_eV": -0.18, "work_of_separation_J_per_m2": 0.37, "shortest_distance_across_A": 1.97, "interface_dipole_eV": 0.61, "alignment": "staggered (type II), with the lower conduction edge in SrNb₂O₆ and the higher valence edge in GeS"}, "standard_errors": {}, "definitions": {"valence_offset_eV": "The film's valence edge less the substrate's.", "conduction_offset_eV": "The film's conduction edge less the substrate's.", "work_of_separation_J_per_m2": "The energy to part the interface into two relaxed slabs, with the film still strained.", "shortest_distance_across_A": "The shortest distance between an atom of the substrate and one of the film.", "interface_dipole_eV": "How far joining raises the film's levels against the substrate's, from where a common vacuum level puts them."}, "search": ["the learned potential PET-MAD, with D3's dispersion, relaxed 32 placings, and has a work of separation of 0.38 J/m² for this one", "GeS ends, before relaxing and in one cell of its face, in GeS, GeS at 2.5 Å", "SrNb₂O₆ ends, before relaxing and in one cell of its face, in O, O₂ at 0.6 Å, Nb₂O₂ at 1.0 Å, SrO at 1.5 Å (the cut goes through a plane of O₂, and leaves it partly filled, with O)"], "other_endings": [], "bonding": "shortest distance across 1.97 Å (O–Ge, the film's atom first); contacts within 1.17 times their covalent radii and 0.7 Å of both atoms' shortest: O–Ge 2.5 per nm² at 1.97–2.00 Å, Nb–S 2.5 per nm² at 2.53–3.07 Å, Sr–Ge 1.3 per nm² at 3.32 Å, Sr–S 1.3 per nm² at 3.37 Å", "structure": {"cell_A": [[3.602, 4.409, 0.0], [-10.806, 8.819, 0.0], [0.0, 0.0, 57.6]], "symbols": "Ge S S Ge Ge S S Ge Ge S S Ge Ge S S Ge Ge S S Ge Ge S S Ge Ge S S Ge Ge S S Ge Ge S S Ge Ge S S Ge Ge S S Ge Ge S S Ge Ge S S Ge Ge S S Ge Ge S S Ge Ge S S Ge Ge S S Ge Ge S S Ge Ge S S Ge Ge S S Ge Ge S S Ge Ge S S Ge Ge S S Ge Ge S S Ge Ge S S Ge O O O O Nb O Nb Sr O O Sr Nb O Nb O O O O O O O O Nb O Nb Sr O O Sr Nb O Nb O O O O O O O O Nb O Nb Sr O O Sr Nb O Nb O O O O O O O O Nb O Nb Sr O O Sr Nb O Nb O O O O O O O O Nb O Nb Sr O O Sr Nb O Nb O O O O O O O O Nb O Nb Sr O O Sr Nb O Nb O O O O", "substrate_atoms": 100, "positions_from_the_learned_potential_A": [[-8.11, 7.06, 6.64], [-9.9, 8.66, 6.95], [-4.5, 10.87, 8.99], [-6.3, 9.28, 9.29], [-8.1, 8.24, 12.01], [-6.3, 11.05, 12.3], [-4.5, 8.85, 14.37], [-6.3, 10.44, 14.67], [-8.1, 7.19, 17.27], [-9.91, 8.79, 17.56], [-4.5, 10.99, 19.63], [-6.3, 9.4, 19.93], [-8.1, 8.24, 22.53], [-6.3, 11.05, 22.82], [-4.5, 8.85, 24.89], [-6.3, 10.44, 25.19], [-8.01, 7.55, 27.3], [-9.89, 8.87, 28.04], [-4.62, 10.58, 30.98], [-6.46, 9.01, 30.69], [-0.9, 7.06, 6.64], [-2.7, 8.66, 6.95], [-0.9, 6.47, 8.99], [-2.7, 4.87, 9.29], [-4.5, 3.83, 12.01], [-2.7, 6.64, 12.3], [-0.9, 4.44, 14.37], [-2.7, 6.03, 14.67], [-0.9, 7.19, 17.27], [-2.7, 8.79, 17.56], [-0.9, 6.58, 19.63], [-2.7, 4.99, 19.93], [-4.5, 3.83, 22.53], [-2.7, 6.64, 22.82], [-0.9, 4.44, 24.89], [-2.7, 6.03, 25.19], [-1.05, 7.14, 28.23], [-2.71, 9.03, 28.3], [-0.95, 6.59, 30.64], [-2.88, 5.19, 31.22], [-4.5, 7.06, 6.64], [-6.3, 8.66, 6.95], [-4.5, 6.47, 8.99], [-2.7, 9.28, 9.29], [-4.5, 8.24, 12.01], [-6.3, 6.64, 12.3], [-4.5, 4.44, 14.37], [-6.3, 6.03, 14.67], [-4.5, 7.19, 17.27], [-6.3, 8.79, 17.56], [-4.5, 6.58, 19.63], [-2.7, 9.4, 19.93], [-4.5, 8.24, 22.53], [-6.3, 6.64, 22.82], [-4.5, 4.44, 24.89], [-6.3, 6.03, 25.19], [-4.52, 7.42, 28.03], [-6.32, 9.02, 27.93], [-4.84, 7.16, 30.39], [-6.04, 5.05, 30.65], [-8.11, 11.46, 6.64], [0.9, 4.25, 6.95], [-8.1, 10.87, 8.99], [-9.9, 9.28, 9.29], [2.7, 3.83, 12.01], [0.9, 2.24, 12.3], [-8.1, 8.85, 14.37], [0.9, 1.63, 14.67], [-8.1, 11.6, 17.27], [0.9, 4.38, 17.56], [-8.1, 10.99, 19.63], [-9.91, 9.4, 19.93], [2.7, 3.83, 22.53], [0.9, 2.24, 22.82], [-8.1, 8.85, 24.89], [0.9, 1.63, 25.19], [-8.22, 11.66, 27.89], [0.69, 4.44, 28.16], [-8.2, 11.26, 30.16], [-9.7, 9.4, 30.35], [-0.9, 2.65, 6.64], [-2.7, 4.25, 6.95], [-0.9, 2.06, 8.99], [0.9, 4.87, 9.29], [-0.9, 3.83, 12.01], [-2.7, 2.24, 12.3], [2.7, 4.44, 14.37], [0.9, 6.03, 14.67], [-0.9, 2.78, 17.27], [-2.7, 4.38, 17.56], [-0.9, 2.17, 19.63], [0.9, 4.99, 19.93], [-0.9, 3.83, 22.53], [-2.7, 2.24, 22.82], [2.7, 4.44, 24.89], [0.9, 6.03, 25.19], [-1.11, 2.74, 27.95], [-2.84, 4.21, 28.24], [-0.9, 1.87, 30.41], [0.86, 4.68, 30.54], [-2.58, 4.22, 50.96], [-5.82, 11.25, 50.76], [-3.86, 8.25, 50.06], [-0.76, 1.49, 49.93], [-3.0, 4.9, 49.43], [-8.67, 10.4, 49.79], [-6.88, 11.02, 49.4], [-6.05, 7.35, 49.34], [-4.91, 5.08, 49.34], [-1.93, 6.48, 49.12], [0.61, 5.66, 48.9], [0.51, 1.42, 48.72], [-6.97, 12.62, 48.43], [-2.81, 8.24, 48.63], [-6.08, 9.64, 48.4], [-2.36, 3.62, 48.23], [0.55, 3.26, 48.04], [-3.37, 10.07, 47.74], [-4.28, 7.65, 47.51], [-1.08, 1.42, 47.21], [-8.85, 9.75, 47.0], [-1.44, 8.07, 46.87], [-4.92, 9.61, 46.63], [-0.67, 5.29, 46.64], [-1.04, 3.23, 46.57], [2.55, 3.46, 46.24], [-5.48, 11.35, 46.18], [-6.47, 8.47, 46.01], [-5.14, 6.05, 45.78], [-0.96, 6.84, 45.57], [-2.6, 3.23, 45.51], [-8.3, 8.79, 45.53], [0.28, 2.95, 45.27], [-3.84, 9.18, 45.16], [-2.72, 6.45, 44.92], [-10.31, 8.97, 44.59], [-8.13, 10.37, 44.48], [-4.9, 4.08, 44.15], [-0.18, 5.76, 43.9], [-7.91, 7.57, 43.8], [0.65, 1.76, 43.58], [-5.03, 7.3, 43.53], [-3.07, 8.12, 43.52], [-2.5, 4.45, 43.24], [-1.15, 2.04, 43.05], [1.48, 3.57, 42.93], [-6.7, 11.56, 42.73], [-6.6, 7.31, 42.48], [-3.39, 9.65, 42.46], [0.86, 5.28, 42.41], [-2.55, 6.89, 42.19], [-9.48, 9.66, 42.08], [-6.58, 9.12, 41.84], [-3.36, 2.81, 41.5], [-0.71, 4.81, 41.4], [-8.3, 7.32, 41.07], [-5.39, 6.78, 40.82], [2.09, 5.15, 40.72], [-1.32, 6.75, 40.5], [-7.88, 11.2, 40.44], [-8.28, 9.12, 40.43], [-4.57, 9.28, 40.17], [-1.94, 8.47, 39.98], [-2.92, 5.58, 39.85], [-1.56, 3.17, 39.66], [2.61, 3.92, 39.39], [-9.85, 9.15, 39.38], [-4.72, 5.85, 39.33], [-6.97, 8.87, 39.1], [-0.28, 6.28, 39.0], [0.84, 3.55, 38.75], [-6.75, 6.07, 38.43], [-4.57, 7.47, 38.31], [-1.35, 1.18, 37.99], [-7.46, 11.63, 37.73], [-4.36, 4.66, 37.64], [-6.57, 7.66, 37.42], [-1.47, 4.39, 37.43], [0.49, 5.21, 37.37], [1.05, 1.6, 37.11], [-8.39, 7.92, 36.86], [-5.79, 9.49, 36.7], [-3.05, 8.55, 36.62], [-3.03, 4.35, 36.38], [0.17, 6.73, 36.27], [-6.37, 11.23, 36.29], [0.97, 4.01, 36.01], [-5.91, 6.72, 35.92], [-2.98, 6.13, 35.68], [-10.58, 8.79, 35.4], [-7.94, 10.81, 35.16], [-4.62, 4.32, 34.88], [-1.62, 3.8, 34.82], [-5.2, 11.12, 34.45], [2.34, 3.81, 34.32], [-4.22, 8.21, 34.35], [-4.71, 6.15, 34.26], [-1.09, 6.3, 34.01], [1.49, 5.63, 33.67], [0.76, 2.6, 33.54], [-8.78, 9.07, 33.5], [-4.7, 9.73, 33.37], [-6.29, 5.9, 33.3], [-1.09, 2.81, 33.38], [-3.38, 6.02, 32.93], [-7.46, 12.54, 32.87], [-6.36, 9.06, 32.8], [-1.58, 4.17, 32.25]], "relaxed_positions_A": [[-8.11, 7.06, 6.64], [-9.9, 8.66, 6.95], [-4.5, 10.87, 8.99], [-6.3, 9.28, 9.29], [-8.1, 8.24, 12.01], [-6.3, 11.05, 12.3], [-4.5, 8.85, 14.37], [-6.3, 10.44, 14.67], [-8.1, 7.19, 17.27], [-9.91, 8.79, 17.56], [-4.5, 10.99, 19.63], [-6.3, 9.4, 19.93], [-8.1, 8.24, 22.53], [-6.3, 11.05, 22.82], [-4.5, 8.85, 24.89], [-6.3, 10.44, 25.19], [-8.05, 7.55, 27.18], [-9.91, 8.86, 27.98], [-4.67, 10.51, 30.92], [-6.48, 8.99, 30.46], [-0.9, 7.06, 6.64], [-2.7, 8.66, 6.95], [-0.9, 6.47, 8.99], [-2.7, 4.87, 9.29], [-4.5, 3.83, 12.01], [-2.7, 6.64, 12.3], [-0.9, 4.44, 14.37], [-2.7, 6.03, 14.67], [-0.9, 7.19, 17.27], [-2.7, 8.79, 17.56], [-0.9, 6.58, 19.63], [-2.7, 4.99, 19.93], [-4.5, 3.83, 22.53], [-2.7, 6.64, 22.82], [-0.9, 4.44, 24.89], [-2.7, 6.03, 25.19], [-0.98, 7.15, 28.15], [-2.73, 8.96, 28.24], [-0.87, 6.6, 30.59], [-2.82, 5.17, 31.11], [-4.5, 7.06, 6.64], [-6.3, 8.66, 6.95], [-4.5, 6.47, 8.99], [-2.7, 9.28, 9.29], [-4.5, 8.24, 12.01], [-6.3, 6.64, 12.3], [-4.5, 4.44, 14.37], [-6.3, 6.03, 14.67], [-4.5, 7.19, 17.27], [-6.3, 8.79, 17.56], [-4.5, 6.58, 19.63], [-2.7, 9.4, 19.93], [-4.5, 8.24, 22.53], [-6.3, 6.64, 22.82], [-4.5, 4.44, 24.89], [-6.3, 6.03, 25.19], [-4.51, 7.33, 27.95], [-6.31, 8.98, 27.9], [-4.85, 7.06, 30.29], [-6.09, 5.0, 30.58], [-8.11, 11.46, 6.64], [0.9, 4.25, 6.95], [-8.1, 10.87, 8.99], [-9.9, 9.28, 9.29], [2.7, 3.83, 12.01], [0.9, 2.24, 12.3], [-8.1, 8.85, 14.37], [0.9, 1.63, 14.67], [-8.1, 11.6, 17.27], [0.9, 4.38, 17.56], [-8.1, 10.99, 19.63], [-9.91, 9.4, 19.93], [2.7, 3.83, 22.53], [0.9, 2.24, 22.82], [-8.1, 8.85, 24.89], [0.9, 1.63, 25.19], [-8.2, 11.68, 27.81], [0.75, 4.48, 28.06], [-8.17, 11.21, 30.08], [-9.72, 9.42, 30.3], [-0.9, 2.65, 6.64], [-2.7, 4.25, 6.95], [-0.9, 2.06, 8.99], [0.9, 4.87, 9.29], [-0.9, 3.83, 12.01], [-2.7, 2.24, 12.3], [2.7, 4.44, 14.37], [0.9, 6.03, 14.67], [-0.9, 2.78, 17.27], [-2.7, 4.38, 17.56], [-0.9, 2.17, 19.63], [0.9, 4.99, 19.93], [-0.9, 3.83, 22.53], [-2.7, 2.24, 22.82], [2.7, 4.44, 24.89], [0.9, 6.03, 25.19], [-1.05, 2.81, 27.89], [-2.79, 4.27, 28.14], [-0.89, 1.92, 30.38], [0.88, 4.72, 30.46], [-2.57, 4.2, 50.92], [-5.81, 11.23, 50.73], [-3.85, 8.23, 50.03], [-0.76, 1.47, 49.9], [-2.99, 4.88, 49.4], [-8.66, 10.38, 49.76], [-6.87, 11.0, 49.37], [-6.04, 7.33, 49.31], [-4.91, 5.06, 49.3], [-1.93, 6.46, 49.09], [0.61, 5.64, 48.87], [0.52, 1.41, 48.69], [-6.97, 12.6, 48.4], [-2.8, 8.22, 48.6], [-6.07, 9.62, 48.37], [-2.36, 3.6, 48.2], [0.56, 3.24, 48.01], [-3.36, 10.06, 47.71], [-4.27, 7.64, 47.48], [-1.07, 1.41, 47.17], [-8.84, 9.73, 46.97], [-1.43, 8.05, 46.84], [-4.91, 9.59, 46.6], [-0.66, 5.27, 46.61], [-1.03, 3.21, 46.54], [2.55, 3.44, 46.21], [-5.47, 11.33, 46.15], [-6.46, 8.46, 45.98], [-5.14, 6.03, 45.75], [-0.95, 6.82, 45.54], [-2.59, 3.21, 45.48], [-8.29, 8.77, 45.5], [0.29, 2.93, 45.24], [-3.83, 9.16, 45.13], [-2.71, 6.43, 44.89], [-10.3, 8.95, 44.56], [-8.12, 10.36, 44.44], [-4.9, 4.06, 44.12], [-0.17, 5.74, 43.87], [-7.9, 7.55, 43.77], [0.66, 1.74, 43.54], [-5.02, 7.28, 43.5], [-3.06, 8.1, 43.49], [-2.49, 4.44, 43.21], [-1.14, 2.03, 43.02], [1.49, 3.55, 42.9], [-6.69, 11.54, 42.7], [-6.59, 7.29, 42.45], [-3.38, 9.63, 42.43], [0.87, 5.26, 42.38], [-2.55, 6.87, 42.16], [-9.47, 9.64, 42.05], [-6.58, 9.1, 41.81], [-3.35, 2.8, 41.47], [-0.7, 4.8, 41.37], [-8.29, 7.3, 41.04], [-5.39, 6.77, 40.79], [2.1, 5.13, 40.68], [-1.32, 6.74, 40.47], [-7.88, 11.19, 40.41], [-8.27, 9.1, 40.4], [-4.56, 9.26, 40.14], [-1.94, 8.45, 39.95], [-2.92, 5.56, 39.82], [-1.56, 3.16, 39.63], [2.62, 3.9, 39.36], [-9.84, 9.13, 39.35], [-4.71, 5.83, 39.3], [-6.96, 8.85, 39.07], [-0.28, 6.26, 38.97], [0.85, 3.53, 38.72], [-6.75, 6.05, 38.4], [-4.57, 7.45, 38.28], [-1.34, 1.16, 37.96], [-7.44, 11.62, 37.71], [-4.34, 4.65, 37.62], [-6.56, 7.64, 37.36], [-1.46, 4.38, 37.39], [0.49, 5.18, 37.31], [1.04, 1.58, 37.04], [-8.39, 7.9, 36.83], [-5.8, 9.48, 36.68], [-3.05, 8.55, 36.55], [-3.02, 4.35, 36.32], [0.17, 6.71, 36.25], [-6.38, 11.21, 36.24], [0.97, 3.99, 35.97], [-5.89, 6.72, 35.89], [-2.95, 6.13, 35.63], [-10.58, 8.75, 35.36], [-7.95, 10.78, 35.14], [-4.6, 4.31, 34.86], [-1.65, 3.75, 34.77], [-5.21, 11.1, 34.44], [2.34, 3.8, 34.25], [-4.19, 8.17, 34.28], [-4.69, 6.14, 34.17], [-1.08, 6.31, 33.94], [1.52, 5.59, 33.64], [0.77, 2.58, 33.52], [-8.77, 9.02, 33.46], [-4.75, 9.7, 33.32], [-6.27, 5.92, 33.27], [-1.08, 2.8, 33.31], [-3.37, 5.98, 32.85], [-7.45, 12.48, 32.82], [-6.39, 9.06, 32.87], [-1.51, 4.21, 32.22]], "largest_force_eV_per_A": 0.046}, "notes_on_the_results": {"warnings": ["The slab of SrNb₂O₆ carries a field, by which its levels are put 0.14 eV higher at the interface than in its middle. The values are less sure for that.", "SrNb₂O₆'s bare levels, and so the dipole, are those of its partly filled plane, and may be far from a real surface's. So may the line-up, where the crystals hardly bond.", "Alone, the slab of SrNb₂O₆ has rearranged, moving an atom of O by 1.3 Å. Its bare levels are that slab's, and the work is measured against it."]}, "run_times": ["structure search with the learned potential PET-MAD and D3 (208 atoms): 546 s on 16 vCPUs (AMD EPYC).", "r²SCAN+rVV10 potentials and edges of a bulk crystal in our DFT code, 2 runs (8 to 36 atoms): 6 to 17 s each on 16 vCPUs (AMD EPYC, Intel Xeon).", "HSE06 band edges of a bulk crystal in our DFT code (8 atoms): 6 s on 16 vCPUs (AMD EPYC).", "HSE06 band edges of a bulk crystal in our DFT code (36 atoms): 12 s on 60 vCPUs (AMD EPYC).", "r²SCAN+rVV10 relaxation of a slab in our DFT code, 3 runs (100 to 208 atoms): 159 to 2,591 s each on 16 vCPUs (Intel Xeon).", "r²SCAN+rVV10 single point of a slab in our DFT code, 3 runs (100 to 208 atoms): 79 to 496 s each on 16 vCPUs (Intel Xeon)."]}